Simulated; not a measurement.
{"material": "amorphous Si₅₁La₄₉ oxide", "family": "silicate, aluminate and oxynitride glasses", "design": {"Al": 0, "Mg": 0, "Sr": 0, "La": 49, "Y": 0, "Sc": 0, "Ta": 0, "Ti": 0, "nitrogen": 0}, "nominal_atomic_percent": {"Si": 18.51, "La": 17.79, "O": 63.7}, "method": "One small cell of this glass, which a learned potential quenched from the melt. r²SCAN in the DFT code relaxed the atoms without spin, in a cell whose volume the potential had set, and HSE06 was run on the result. A gap lies between a cell's highest filled and lowest empty levels at Γ, so tail and defect states count. The formation energy is from the elements' crystals and O₂ and N₂ molecules, with no correction. The quench is many orders of magnitude faster than any real melt's, and the glass has no hydrogen or pores, so a deposited film may be denser or lighter. This composition may crystallise or unmix when it is really melted.", "check_against_measurements": "None of these values has been checked against measurements.", "atoms_in_the_cell": {"La": 14, "O": 51, "Si": 15}, "shows_crystalline_order": false, "formation_energy_ev_per_atom": -3.344, "r2scan_gap_ev": 4.757, "hse06_gap_ev": 5.956, "relaxation": {"converged": true, "steps": 14, "energy_change_ev": -0.183, "largest_force_left_ev_per_angstrom": 0.016}, "structure_from_the_learned_potential": {"cubic_cell_side_angstrom": 10.583, "positions_angstrom": {"La": [[9.22, 4.544, 2.174], [5.12, 6.225, 6.732], [1.753, 3.366, 4.307], [3.226, 10.498, 9.498], [2.293, 9.141, 6.067], [10.03, 10.171, 8.363], [4.694, 3.564, 9.757], [8.773, 3.646, 5.935], [6.193, 9.968, 7.026], [0.891, 10.382, 2.525], [8.021, 8.036, 0.017], [0.551, 3.805, 9.241], [7.269, 0.862, 2.936], [8.702, 7.788, 4.432]], "O": [[5.604, 5.147, 2.695], [3.968, 10.106, 3.676], [7.576, 6.891, 2.408], [2.643, 2.4, 8.777], [1.389, 8.356, 3.831], [2.718, 7.115, 7.447], [1.908, 6.801, 1.756], [0.994, 3.149, 6.852], [10.183, 9.314, 6.099], [9.052, 1.137, 6.081], [4.524, 8.229, 5.425], [3.508, 7.906, 9.949], [1.371, 8.802, 8.921], [0.832, 0.636, 4.73], [7.306, 3.25, 3.498], [3.02, 10.451, 1.254], [5.056, 7.758, 2.899], [10.093, 3.77, 4.168], [5.733, 6.814, 0.601], [10.234, 6.54, 3.105], [4.022, 9.955, 7.483], [7.428, 5.87, 8.18], [7.663, 10.393, 8.987], [6.521, 9.528, 4.29], [4.763, 3.502, 4.6], [3.272, 4.699, 0.58], [5.418, 1.01, 9.724], [9.863, 1.714, 1.952], [2.566, 1.666, 2.921], [6.723, 5.157, 5.157], [9.237, 10.12, 3.83], [8.831, 5.585, 10.447], [5.981, 8.199, 9.02], [7.856, 1.483, 0.407], [9.032, 3.907, 8.349], [6.756, 9.851, 0.862], [9.102, 7.888, 8.484], [10.314, 1.692, 9.833], [5.965, 1.604, 6.053], [7.291, 7.814, 6.478], [4.888, 3.803, 7.233], [6.875, 3.913, 9.985], [3.247, 2.072, 6.101], [4.733, 5.843, 8.981], [1.564, 6.172, 9.778], [5.185, 1.377, 2.17], [9.286, 6.196, 6.268], [9.752, 10.062, 0.494], [2.002, 5.674, 4.159], [1.514, 0.521, 7.483], [0.701, 4.513, 1.001]], "Si": [[9.477, 1.11, 0.508], [1.944, 5.551, 0.739], [6.1, 4.243, 3.965], [3.78, 0.694, 2.466], [4.801, 2.694, 6.071], [5.04, 8.905, 4.047], [8.384, 6.967, 7.365], [1.27, 6.81, 3.291], [4.988, 7.204, 9.776], [2.236, 7.438, 8.949], [9.956, 0.109, 5.219], [2.08, 2.015, 7.274], [8.012, 4.771, 9.297], [6.814, 0.397, 10.266], [5.981, 6.647, 2.201]]}}, "structure_relaxed_by_dft": {"cubic_cell_side_angstrom": 10.583, "positions_angstrom": {"La": [[9.255, 4.52, 2.107], [5.149, 6.203, 6.722], [1.777, 3.34, 4.264], [3.224, 10.58, 9.501], [2.316, 9.173, 6.078], [10.052, 10.162, 8.43], [4.659, 3.618, 9.781], [8.79, 3.634, 5.844], [6.194, 9.984, 7.047], [0.953, 10.27, 2.501], [7.956, 8.135, 0.055], [0.394, 3.902, 9.216], [7.35, 0.891, 3.125], [8.634, 7.686, 4.47]], "O": [[5.608, 5.086, 2.626], [3.951, 10.011, 3.709], [7.575, 6.84, 2.327], [2.596, 2.525, 8.772], [1.384, 8.281, 3.939], [2.724, 7.119, 7.423], [1.831, 6.89, 1.735], [0.871, 3.117, 6.822], [9.926, 9.428, 6.167], [8.822, 1.21, 5.457], [4.543, 8.237, 5.489], [3.511, 7.961, 9.923], [1.393, 8.824, 8.87], [0.803, 0.51, 4.709], [7.339, 3.285, 3.553], [3.125, 10.447, 1.257], [5.079, 7.662, 2.99], [10.143, 3.812, 4.097], [5.71, 6.869, 0.604], [10.217, 6.505, 3.111], [4.035, 10.006, 7.513], [7.433, 5.85, 8.248], [7.669, 10.488, 9.004], [6.539, 9.475, 4.294], [4.794, 3.585, 4.643], [3.358, 4.851, 0.653], [5.418, 1.103, 9.782], [9.938, 1.679, 1.999], [2.601, 1.576, 2.984], [6.767, 5.292, 5.052], [9.307, 9.892, 3.679], [9.094, 5.287, 10.278], [5.994, 8.226, 9.042], [7.887, 1.523, 0.486], [8.84, 3.674, 8.262], [6.745, 9.894, 0.846], [9.06, 7.914, 8.56], [10.334, 1.701, 9.873], [5.884, 1.542, 5.981], [7.263, 7.776, 6.54], [5.002, 3.79, 7.258], [6.824, 4.006, 10.107], [3.221, 2.18, 6.138], [4.711, 5.883, 8.963], [1.593, 6.181, 9.752], [5.25, 1.332, 2.346], [9.314, 6.214, 6.37], [9.748, 10.065, 0.486], [2.03, 5.608, 4.062], [1.522, 0.564, 7.498], [0.79, 4.511, 1.016]], "Si": [[9.501, 1.123, 0.556], [1.972, 5.609, 0.743], [6.121, 4.283, 3.949], [3.836, 0.636, 2.521], [4.81, 2.71, 6.075], [5.056, 8.855, 4.085], [8.371, 6.965, 7.444], [1.254, 6.784, 3.297], [4.974, 7.236, 9.777], [2.259, 7.452, 8.927], [9.871, 0.048, 5.061], [2.034, 2.086, 7.295], [7.989, 4.652, 9.261], [6.823, 0.486, 10.296], [5.972, 6.599, 2.183]]}}, "run_times": ["a learned potential's quench at 7 K/ps in LAMMPS, 4 melts to a run, 4 runs (397 to 402 atoms): 3,229 to 3,455 s each on 4 vCPUs (AMD EPYC).", "a learned potential's quench of 6 small cells in LAMMPS (80 atoms): 234 s on 4 vCPUs (AMD EPYC).", "r²SCAN relaxation, 6 runs (77 to 80 atoms): 38 to 148 s each on 16 vCPUs (AMD EPYC, Intel Xeon).", "r²SCAN single point, 6 runs (77 to 80 atoms): 7 to 13 s each on 16 vCPUs (AMD EPYC, Intel Xeon).", "HSE06 single point, 6 runs (77 to 80 atoms): 14 to 36 s each on 16 vCPUs (Intel Xeon)."]}